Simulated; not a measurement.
{"formula": "KZrPS5", "space_group": "C2/m", "property": "Bader charges", "method": {"name": "r²SCAN+rVV10, with Bader's analysis of the density", "program": "our DFT code", "known_error": "In our tests on over 100 crystals, our DFT code's and VASP's mean charges of an element differed by 0.01 e in the median, and by about 0.3 e at most, in perchlorates, where our DFT code's match a calculation with all the electrons."}, "notes": ["Sites are numbered by element in the order of the structure's list, and are given only where an element's atoms differ by 0.05 e or more.", "A Bader charge is not an oxidation state: in a salt it's usually smaller, and in an alloy it also counts how the atoms share the space.", "Our own script averages the atoms' charges, and gives any maximum of the density on a bond between two like atoms of a non-metal or metalloid to those atoms.", "The remaining notes are on the crystal's structure and ground state.", "The gap in r²SCAN+rVV10 is typically 20 to 30% too narrow, by our tests."], "values": {"mean_charges_e": {"K": 0.86, "Zr": 2.16, "P": 1.63, "S": -0.93}, "charges_of_unlike_sites_e": {"S1": -1.02, "S2": -0.99, "S3": -0.93, "S4": -0.86}, "mean_basin_volumes_Å3": {"K": 22.9, "Zr": 12.7, "P": 10.1, "S": 32.4}}, "structure": {"cell": {"a": 17.872, "b": 7.443, "c": 6.305, "beta": 98.11}, "sites": [["K", "4i", 0.2261, 0, 0.2298], ["Zr", "4g", 0, 0.2282, 0], ["P", "4i", 0.363, 0, 0.7793], ["S", "4i", 0.0633, 0, 0.8139], ["S", "4i", 0.2509, 0, 0.7415], ["S", "4i", 0.4093, 0, 0.1043], ["S", "8j", 0.092, 0.2775, 0.3482]], "relaxed_in": "r²SCAN+rVV10", "starting_structure": "a guess, made by putting other elements into another crystal's structure, and relaxing or resizing it with learned potentials"}, "ground_state": {"method": "r²SCAN+rVV10", "program": "our DFT code", "energy_above_hull_meV_per_atom": 0, "magnetic_order": "none"}, "run_times": {"this_property": ["Our DFT code, r²SCAN+rVV10 single point with Bader charges (16 atoms, 96 k-points): 17 s on 16 vCPUs (Intel Xeon)."]}}